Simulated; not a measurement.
{"formula": "Zr6Al7", "space_group": "R-3m", "property": "Bader charges", "method": {"name": "r²SCAN, with Bader's analysis of the density", "program": "our DFT code", "known_error": "In our tests on over 100 crystals, our DFT code's and VASP's mean charges of an element differed by 0.01 e in the median, and by about 0.3 e at most, in perchlorates, where our DFT code's match a calculation with all the electrons."}, "notes": ["Sites are numbered by element in the order of the structure's list, and are given only where an element's atoms differ by 0.05 e or more.", "A Bader charge is not an oxidation state: in a salt it's usually smaller, and in an alloy it also counts how the atoms share the space.", "Our own script averages the atoms' charges, and gives any maximum of the density on a bond between two like atoms of a non-metal or metalloid to those atoms.", "Electrons between the atoms, as in an electride, count as an atom's unless the density has a maximum there."], "values": {"mean_charges_e": {"Zr": 0.74, "Al": -0.63}, "charges_of_unlike_sites_e": {"Zr1": 0.76, "Zr2": 0.99, "Zr3": 0.46}, "mean_basin_volumes_Å3": {"Zr": 18.5, "Al": 19.0}}, "structure": {"cell": {"a": 5.375, "c": 29.244}, "sites": [["Zr", "6c", 0, 0, 0.1655], ["Zr", "6c", 0, 0, 0.3508], ["Zr", "6c", 0, 0, 0.455], ["Al", "3a", 0, 0, 0], ["Al", "18h", 0.1642, 0.8358, 0.7423]], "relaxed_in": "r²SCAN", "starting_structure": "a guess, made by putting other elements into another crystal's structure, and relaxing or resizing it with learned potentials"}, "ground_state": {"method": "r²SCAN", "program": "our DFT code", "energy_above_hull_meV_per_atom": 0, "magnetic_order": "none"}, "run_times": {"this_property": ["Our DFT code, r²SCAN single point with Bader charges (13 atoms, 400 k-points): 71 s on 4 vCPUs (AMD EPYC)."]}}